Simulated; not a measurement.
{"property": "nucleation of a metal on a surface: a small cluster, flat against heaped", "metal": "Au", "atoms": 5, "substrate": "bare cubic TaN(100), distorted", "series": ["Au clusters on bare cubic TaN(100), distorted, by the number of atoms", "Clusters of 5 atoms on bare cubic TaN(100), distorted, by the metal", "Clusters of 5 Au atoms, by the substrate"], "slab": "The slab was cut from the bulk crystal, with 3 atomic layers. The lowest is held at the bulk's places. Its cell has 96 atoms. Real cubic TaN has vacancies. This perfect, thin slab distorts, which in r²SCAN+rVV10 lifts one top N in four and lowers the energy by about 0.17 eV for each top Ta. That pattern is this cell's, not a measured one, and another functional or an adsorbate can change it. ", "method": "Plane-wave PAW DFT, with a dipole correction, a 3×3 k-mesh and 0.15 eV of Gaussian smearing, from which the energies are extrapolated to none. PBEsol (cutoff 510 eV) chose the structures. r²SCAN+rVV10 (510 eV) and RPBE (510 eV) relaxed those again wherever they give a value, with no wider search. All are on r²SCAN+rVV10's lattice. In the DFT code each final energy had a search for lower electronic states with collinear spins, which doesn't try every magnetic order. There is no spin–orbit, zero-point or thermal term, and no vibrations were calculated. The free atom is in each method's lowest state, which needn't be the real atom's.", "search": "The learned potentials PET-MAD-S v1.6.0 and PET-OMat-S v1.0.0 (with D3) and a third one relaxed 470 random, grown and altered starts, and any that split or came within 4.3 Å of its periodic image was dropped. PBEsol at 450 eV on a 2×2 k-mesh shifted off Γ began to relax 23 of their low structures, and went on with 5, of which 2 had the full settings. A potential also chose some of the relaxations' steps, but every structure here ends on DFT's own forces (at most 0.06 eV/Å, or 0.08 in the other relaxed methods).", "definitions": "A cluster is heaped if an atom sits on top of others, or stands over 1.2 Å above one and clearly further from the slab, so an upright one counts. Any other is called flat, and can be tilted, puckered or even three-dimensional. Either may be a saddle. One under which a bond of the slab has parted counts apart, as reacted. Reactions, alloying and defects weren't searched for. But for their difference, the energies are of the lower of flat and heaped, and a positive binding is a gain.", "known_errors": "This method missed our own marks against measurements. In r²SCAN+rVV10, dimers' binding on metals had a median error of 47% (0.09 eV; always guessing the measured median gives 34%), too strong in 6 of 14, with the right sign in 10 of 11 changes over 0.1 eV. Lone atoms' binding, nearly all on metals, had a median error of 26% (0.53 eV; always guessing the measured median gives 15%), too strong in 21 of 26, with the right sign in 48 of 62 changes over 0.1 eV. Whether the flat cluster of six is the lower gave the observed wetting in 50 of 59 pairs, and wrongly said 'wets' in 9 and 'does not wet' in 0, while guessing that metals alone are wetted gets 50. No nitride, silica or passivated face was among these. A search of twice the effort from another seed, on 25 random pairs of this sort, ended over 0.1 eV lower for 8 of 129 structures and as much higher for 1 (by at most 1.2 eV, or 11% of that one's binding against free atoms). It found 6 forms that the first hadn't, and missed 3. With a denser mesh (and a metal one layer thicker) or a wider sheet, the binding per atom of 12 clusters of four against free atoms moved by at most 0.09 eV (2%). Heaped less flat moved by at most 0.11 eV (10% of its mean size), but for one case whose new search missed the lowest heap, by 2.0 eV.", "doubts": ["Some of these results are doubtful; see the notes after them."], "energies_eV": {"binding per atom, against lone adatoms": {"PBEsol": 0.33}, "energy per atom over the bulk metal": {"PBEsol": 0.34}, "binding per atom, against free atoms": {"PBEsol": 3.4, "RPBE": 2.59}}, "agreement_on_the_sign": {"binding per atom, against lone adatoms": "all 3 methods agree"}, "changes_of_form": ["In RPBE the heaped cluster reacted with the surface."], "structures_in_PBEsol": {"surface_cell_ang": [[12.41, 0.0], [0.0, 12.41]], "flat": {"shape": "planar", "raised_atoms": 0, "distances_between_neighbours_ang": [2.83, 2.83, 2.9, 2.9, 2.9, 2.93], "each_atom's_nearest_in_the_slab_ang": ["Ta 2.75, Ta 2.81, N 3.03, N 3.12", "Ta 2.71, Ta 2.76, N 2.98, N 3.10", "Ta 2.75, Ta 2.81, N 3.03, N 3.11", "Ta 2.61", "Ta 2.71, Ta 2.76, N 2.98, N 3.10"], "heights_over_the_clean_slab's_highest_atom_but_H_ang": [2.26, 2.21, 2.26, 2.31, 2.21], "largest_move_of_a_slab_atom_but_H_ang": 0.87, "bader_charge_e": -2.21, "atoms'_Hirshfeld_moments_muB": [0.0, 0.0, 0.0, 0.0, 0.0], "moment_of_the_cell_muB": 0.0, "work_function_eV": 4.1, "binding_within_the_cluster_lifted_off_and_frozen_eV": 8.28, "binding_of_that_frozen_cluster_to_the_slab_eV": 8.71, "distance_to_its_periodic_image_ang": 8.1, "atoms_from_its_middle_ang": ["Au 0.55 -1.50 0.01", "Au 2.61 0.54 -0.04", "Au -1.50 0.55 0.01", "Au -2.20 -2.20 0.06", "Au 0.54 2.61 -0.04"], "nearest_slab_atoms_ang": ["Ta -2.52 -2.52 -2.51", "Ta 0.60 0.60 -1.85", "Ta -2.45 0.62 -2.58", "Ta 0.62 -2.45 -2.57", "Ta 0.60 3.79 -2.53", "Ta 3.79 0.60 -2.53", "N -0.96 2.21 -2.58", "N 2.21 -0.97 -2.58", "N -0.92 -0.92 -2.57", "N 2.26 2.26 -2.59", "N -0.89 -4.05 -2.38", "N -4.05 -0.90 -2.38"]}, "heaped": {"shape": "three-dimensional", "raised_atoms": 1, "distances_between_neighbours_ang": [2.76, 2.76, 2.77, 2.77, 2.98, 2.99, 2.99, 3.02], "each_atom's_nearest_in_the_slab_ang": ["Ta 2.70, Ta 2.77, N 3.04, N 3.06", "Ta 2.71, Ta 2.78, N 3.02, N 3.05", "Ta 2.71, Ta 2.77, N 3.03, N 3.07", "Ta 2.71, Ta 2.79, N 3.03, N 3.05", "Ta 3.58"], "heights_over_the_clean_slab's_highest_atom_but_H_ang": [2.21, 2.21, 2.2, 2.21, 3.98], "largest_move_of_a_slab_atom_but_H_ang": 0.88, "bader_charge_e": -2.02, "atoms'_Hirshfeld_moments_muB": [0.0, 0.0, 0.0, 0.0, 0.0], "moment_of_the_cell_muB": 0.0, "work_function_eV": 4.14, "binding_within_the_cluster_lifted_off_and_frozen_eV": 8.12, "binding_of_that_frozen_cluster_to_the_slab_eV": 8.55, "distance_to_its_periodic_image_ang": 8.2, "atoms_from_its_middle_ang": ["Au 0.01 2.12 -0.35", "Au -2.12 -0.01 -0.35", "Au 2.11 0.00 -0.36", "Au 0.01 -2.12 -0.35", "Au -0.01 0.01 1.42"], "nearest_slab_atoms_ang": ["Ta -0.02 3.13 -2.86", "Ta -0.02 -3.14 -2.86", "Ta -3.12 -0.02 -2.87", "Ta 3.16 -0.01 -2.86", "Ta 0.00 0.01 -2.15", "N -1.56 -1.56 -2.88", "N 1.60 -1.58 -2.90", "N -1.58 1.59 -2.89", "N 1.61 1.63 -2.91"]}}, "lone_adatom": {"binding_against_the_free_atom_eV": {"PBEsol": 3.07, "RPBE": 2.34}, "in_PBEsol": {"each_atom's_nearest_in_the_slab_ang": ["Ta 2.79, Ta 2.80, N 2.87, N 2.89"], "heights_over_the_clean_slab's_highest_atom_but_H_ang": [2.07], "largest_move_of_a_slab_atom_but_H_ang": 0.22, "bader_charge_e": -0.53, "atoms'_Hirshfeld_moments_muB": [0.0], "moment_of_the_cell_muB": 0.0, "work_function_eV": 3.63}}, "free_atom's_unpaired_electrons": {"PBEsol": 1.0, "RPBE": 1.0}, "bulk_metal_cohesive_energy_eV": {"PBEsol": 3.73, "RPBE": 2.46}, "clean_slab_in_PBEsol": {"work_function_eV": 3.39}, "other_runs": "Those of the lone adatom, the clean slab and the other references are in this pair's record of two atoms, and each smaller cluster's in its own.", "notes_on_the_results": {"doubts": ["With 4 and 5 Au a learned potential gave a lower structure that came too near its periodic image, such as an endless chain, so a larger cell may hold a lower and longer shape.", "The clean slab is magnetic in r²SCAN+rVV10, which may be an artefact, and the energies there include whatever of that magnetism the metal quenches."]}, "run_times": ["relaxations with a learned potential, and not DFT, 5 runs (101 atoms): 1 to 14 s each on one shared H100.", "search for a cluster's structures on the learned potential PET-MAD-S v1.6.0 (101 atoms): 490 s on 8 vCPUs (AMD EPYC).", "search for a cluster's structures on the learned potential PET-OMat-S v1.0.0 (101 atoms): 646 s on 8 vCPUs (AMD EPYC).", "PBEsol points of a first look at a cluster, in the DFT code, 9 runs (101 atoms): 128 to 251 s each on 8 vCPUs (AMD EPYC, Intel Xeon).", "PBEsol points of a first look at a cluster (first steps chosen on PET-OMat-S v1.0.0, corrected to them), in the DFT code, 8 runs (101 atoms): 150 to 229 s each on 8 vCPUs (AMD EPYC, Intel Xeon).", "PBEsol points of a first look at a cluster (first steps chosen on PET-MAD-S v1.6.0, corrected to them), in the DFT code, 6 runs (101 atoms): 176 to 214 s each on 8 vCPUs (AMD EPYC, Intel Xeon).", "PBEsol points that relax a cluster, in the DFT code (101 atoms): 199 s on 8 vCPUs (AMD EPYC).", "PBEsol points that relax a cluster (first steps chosen on PET-OMat-S v1.0.0, corrected to them), in the DFT code (101 atoms): 236 s on 8 vCPUs (AMD EPYC).", "PBEsol points that relax a cluster (first steps chosen on PET-MAD-S v1.6.0, corrected to them), in the DFT code, 2 runs (101 atoms): 456 to 509 s each on 8 vCPUs (AMD EPYC).", "PBEsol points that relax a cluster, with the search for lower states, in the DFT code (101 atoms): 781 s on 32 vCPUs (AMD EPYC).", "PBEsol points that relax a cluster, with the search for lower states (first steps chosen on PET-MAD-S v1.6.0, corrected to them), in the DFT code (101 atoms): 1,337 s on 32 vCPUs (Intel Xeon).", "r²SCAN+rVV10 points that relax a cluster, with the search for lower states, in the DFT code (101 atoms): 6,288 s on 32 vCPUs (AMD EPYC).", "RPBE points that relax a cluster, with the search for lower states, in the DFT code (101 atoms): 1,817 s on 32 vCPUs (AMD EPYC).", "PBEsol single points of a cluster lifted off its slab, with the search for lower states, in the DFT code, 2 runs (5 atoms): 57 to 71 s each on 8 vCPUs (AMD EPYC).", "r²SCAN+rVV10 points that relax a cluster, with the search for lower states (first steps chosen on PET-MAD-S v1.6.0, corrected to them), in the DFT code (101 atoms): 4,236 s on 32 vCPUs (AMD EPYC).", "RPBE points that relax a cluster, with the search for lower states (first steps chosen on PET-MAD-S v1.6.0, corrected to them), in the DFT code (101 atoms): 1,609 s on 32 vCPUs (Intel Xeon)."]}